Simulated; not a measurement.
{"property": "wetting of a surface by a metal: the energies of its first pseudomorphic layers", "metal": "Mo", "substrate": "monolayer WS₂", "series": ["Whole layers on monolayer WS₂, by the metal", "Whole layers of Mo, by the substrate"], "slab": "It's one free-standing layer. Its cell has 3 atoms.", "method": "Plane-wave PAW DFT, with a dipole correction, a 15×15 k-mesh and 0.15 eV of Gaussian smearing, from which the energies are extrapolated to none. r²SCAN+rVV10 (cutoff 450 eV) chose the structures. PBEsol (420 eV) and rev-vdW-DF2 (420 eV) relaxed those again wherever they give a value, with no wider search. Each of these has its own lattice constant. In the DFT code each final energy had a search for lower electronic states with collinear spins, which doesn't try every magnetic order. There is no spin–orbit, zero-point or thermal term, and no vibrations were calculated. The free atom is in each method's lowest state, which needn't be the real atom's.", "search": "Each layer has one atom in the face's smallest cell. It was relaxed from several symmetric places on each of the lowest stacks so far. Each method then relaxed the best again from a shifted start with no symmetry, while the other places may be saddles. Structures in which the metal tears the sheet weren't searched for, and can lie lower. The face's smallest cell allows nothing with a longer period, such as a slightly denser or looser layer, a dislocation, a ripple, or an alloy or antiferromagnetic order within a layer, any of which could lie lower. The clean face is unreconstructed too, which favours wetting where the real one reconstructs.", "definitions": "A layer's energy is the best stack's with it less the best without it, for each atom, over the unstrained bulk metal. If the first is negative, a whole layer is lower than large islands on this bare surface, so the metal wets it in equilibrium. If it's positive, this pseudomorphic layer alone doesn't wet.", "known_errors": "This method missed our own mark against measurements. In r²SCAN+rVV10 the first layer's sign gave the observed growth in 29 of 35 pairs, and wrongly said 'wets' in 1 and 'does not wet' in 5, while guessing that metals alone are wetted gets 29. Most of the latter misses are cobalt's. Real growth needn't be in equilibrium, and no nitride or carbide was among those pairs. On twelve of their own faces, metals' layers, which should be zero, were within 0.04 eV of it (about 1% of their cohesive energies). The smallest cell can hold a layer that isn't stable. ", "layers'_energies_over_the_bulk_metal_eV": {"layer 1": {"r²SCAN+rVV10": 2.87, "PBEsol": 2.64, "rev-vdW-DF2": 2.76}, "layer 2": {"r²SCAN+rVV10": -0.2, "PBEsol": -0.06, "rev-vdW-DF2": -0.27}, "layer 3": {"r²SCAN+rVV10": 0.83, "PBEsol": 0.62, "rev-vdW-DF2": 0.77}}, "agreement_on_the_sign": {"layer 1": "all 3 methods agree", "layer 2": "all 3 methods agree", "layer 3": "all 3 methods agree"}, "first_layer's_change_of_the_surface_energy_J_per_m2": {"r²SCAN+rVV10": 5.29, "PBEsol": 4.94, "rev-vdW-DF2": 5.07}, "first_layer's_binding_against_free_atoms_eV": {"r²SCAN+rVV10": 3.12, "PBEsol": 4.48, "rev-vdW-DF2": 4.0}, "free_atom's_unpaired_electrons": {"r²SCAN+rVV10": 6.0, "PBEsol": 6.0, "rev-vdW-DF2": 6.0}, "bulk_metal_cohesive_energy_eV": {"r²SCAN+rVV10": 5.99, "PBEsol": 7.12, "rev-vdW-DF2": 6.76}, "in_r²SCAN+rVV10": {"surface_cell_ang": [[3.17, 0.0], [1.585, 2.745]], "bulk_metal": "bcc, with a = 3.143 Å", "principal_strains_of_the_layers_percent": {"against its own bcc (110)": [23.5, 0.9], "against fcc (111) at the same volume per atom": [13.2, 13.2]}, "clean_slab": {"highest_filled_and_lowest_empty_level_on_the_mesh_from_the_vacuum_eV": [-5.95, -3.98]}, "with 1 layer": {"neighbours_beneath_from_the_first_layer_up": ["3 S at 2.31 Å, and straight above W at a depth of 3.03 Å"], "top_layer's_other_places_over_this_one_eV": {"1 S at 2.29 Å, and straight above S at a depth of 2.29 Å": 0.68}, "bader_charges_from_the_first_layer_up_e": [0.54], "Hirshfeld_moments_from_the_first_layer_up_muB": [0.0], "top_layer's_d_band_centre_within_-10_to_8_eV_of_the_Fermi_level_eV": -0.4, "work_function_eV": 4.43, "atoms_ang": ["S 1.585 0.915 2.002", "W 0.000 0.000 3.561", "S 1.585 0.915 5.182", "Mo 4.755 2.745 6.587"]}, "with 2 layers": {"neighbours_beneath_from_the_first_layer_up": ["1 S at 2.57 Å, and straight above S at a depth of 2.57 Å", "3 Mo at 2.43 Å"], "bader_charges_from_the_first_layer_up_e": [0.19, -0.03], "Hirshfeld_moments_from_the_first_layer_up_muB": [0.0, 0.0], "top_layer's_d_band_centre_within_-10_to_8_eV_of_the_Fermi_level_eV": 0.02, "work_function_eV": 3.78, "atoms_ang": ["S 1.584 0.916 1.981", "W -0.002 0.001 3.542", "S 1.584 0.916 5.122", "Mo 1.584 0.916 7.696", "Mo 3.169 1.831 9.300"]}, "with 3 layers": {"neighbours_beneath_from_the_first_layer_up": ["1 S at 2.39 Å and 2 S at 2.40 Å, and straight above W at a depth of 3.16 Å", "1 Mo at 2.76 Å and 2 Mo at 2.88 Å, and straight above S at a depth of 3.71 Å", "2 Mo at 2.44 Å"], "bader_charges_from_the_first_layer_up_e": [0.42, 0.16, -0.08], "Hirshfeld_moments_from_the_first_layer_up_muB": [0.0, 0.0, 0.0], "top_layer's_d_band_centre_within_-10_to_8_eV_of_the_Fermi_level_eV": 0.09, "work_function_eV": 4.21, "atoms_ang": ["S 1.622 0.937 1.951", "W 0.038 0.022 3.503", "S 1.614 0.932 5.118", "Mo 4.790 2.766 6.660", "Mo 6.269 3.620 8.828", "Mo 8.649 4.993 10.680"]}}, "run_times": ["r²SCAN+rVV10 scan of a sheet's lattice constant in the DFT code (3 atoms): 13 s on 8 vCPUs (AMD EPYC).", "r²SCAN+rVV10 relaxation of a clean slab (3 atoms): 20 s on 16 vCPUs (AMD EPYC).", "r²SCAN+rVV10 relaxation of whole layers, with the search for lower states, in the DFT code, 22 runs (4 to 6 atoms): 38 to 385 s each on 8 vCPUs (AMD EPYC, Intel Xeon).", "r²SCAN+rVV10 relaxation of whole layers from a shifted start, with no symmetry, in the DFT code, 3 runs (4 to 6 atoms): 14 to 58 s each on 8 vCPUs (AMD EPYC, Intel Xeon).", "PBEsol scan of a sheet's lattice constant in the DFT code (3 atoms): 12 s on 8 vCPUs (AMD EPYC).", "PBEsol relaxation of a clean slab (3 atoms): 4 s on 16 vCPUs (AMD EPYC).", "PBEsol relaxation of whole layers, with the search for lower states, in the DFT code, 3 runs (4 to 6 atoms): 24 to 255 s each on 8 vCPUs (AMD EPYC, Intel Xeon).", "PBEsol relaxation of whole layers from a shifted start, with no symmetry, in the DFT code, 3 runs (4 to 6 atoms): 13 to 18 s each on 8 vCPUs (AMD EPYC).", "rev-vdW-DF2 scan of a sheet's lattice constant in the DFT code (3 atoms): 23 s on 8 vCPUs (AMD EPYC).", "rev-vdW-DF2 relaxation of a clean slab (3 atoms): 4 s on 16 vCPUs (AMD EPYC).", "rev-vdW-DF2 relaxation of whole layers, with the search for lower states, in the DFT code, 3 runs (4 to 6 atoms): 24 to 197 s each on 8 vCPUs (AMD EPYC, Intel Xeon).", "rev-vdW-DF2 relaxation of whole layers from a shifted start, with no symmetry, in the DFT code, 3 runs (4 to 6 atoms): 12 to 32 s each on 8 vCPUs (AMD EPYC, Intel Xeon).", "r²SCAN+rVV10 single point of a clean slab, with the search for lower states, in the DFT code (3 atoms): 15 s on 16 vCPUs (AMD EPYC).", "r²SCAN+rVV10 states of a free atom in the DFT code (1 atoms): 25 s on 8 vCPUs (AMD EPYC).", "r²SCAN+rVV10 relaxation of a bulk metal in the DFT code (1 atoms): 9 s on 8 vCPUs (AMD EPYC).", "PBEsol single point of a clean slab, with the search for lower states, in the DFT code (3 atoms): 9 s on 16 vCPUs (AMD EPYC).", "PBEsol states of a free atom in the DFT code (1 atoms): 10 s on 8 vCPUs (AMD EPYC).", "PBEsol relaxation of a bulk metal in the DFT code (1 atoms): 7 s on 8 vCPUs (AMD EPYC).", "rev-vdW-DF2 single point of a clean slab, with the search for lower states, in the DFT code (3 atoms): 11 s on 16 vCPUs (AMD EPYC).", "rev-vdW-DF2 states of a free atom in the DFT code (1 atoms): 18 s on 8 vCPUs (AMD EPYC).", "rev-vdW-DF2 relaxation of a bulk metal in the DFT code (1 atoms): 7 s on 8 vCPUs (AMD EPYC)."]}